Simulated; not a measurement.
{"property": "nucleation of a metal on a surface: a small cluster, flat against heaped", "metal": "Mo", "atoms": 2, "substrate": "hydroxylated monoclinic HfO₂(-111), with 2.3 terminal OH and 2.3 bridging OH per nm²", "series": ["Mo clusters on hydroxylated monoclinic HfO₂(-111), with 2.3 terminal OH and 2.3 bridging OH per nm², by the number of atoms", "Clusters of 2 atoms on hydroxylated monoclinic HfO₂(-111), with 2.3 terminal OH and 2.3 bridging OH per nm², by the metal", "Clusters of 2 Mo atoms, by the substrate"], "slab": "The slab was cut from the bulk crystal, with 3 trilayers, of which the lowest is held. Water was split on it, at places that were sought with the learned potential PET-MAD and ranked in r²SCAN+rVV10. Its back has the same ending, which is held too. Its cell has 126 atoms. A terminal OH can lean over to bridge two Hf at almost no change of energy, so an adsorbate can move it. On the like face of ZrO₂ every OH is bridging.", "method": "Plane-wave PAW DFT, with a dipole correction, a 2×2 k-mesh and 0.03 eV of Gaussian smearing, from which the energies are extrapolated to none. r²SCAN+rVV10 (cutoff 570 eV) chose the structures. PBEsol (510 eV) and rev-vdW-DF2 (510 eV) relaxed those again wherever they give a value, with no wider search. All are on r²SCAN+rVV10's lattice. HSE06+D3(BJ) (510 eV) gives single points on r²SCAN+rVV10's structures. In the DFT code each final energy had a search for lower electronic states with collinear spins, which doesn't try every magnetic order. There is no spin–orbit, zero-point or thermal term, and no vibrations were calculated. The free atom is in each method's lowest state, which needn't be the real atom's.", "search": "The learned potentials PET-MAD-S v1.6.0 and PET-OMat-S v1.0.0 (with D3) and a third one relaxed 350 random, grown and altered starts, and any that split or came within 4.3 Å of its periodic image was dropped. r²SCAN+rVV10 at 450 eV on a 1×1 k-mesh shifted off Γ began to relax 18 of their low structures, and went on with 10, of which 4 had the full settings. A potential also chose some of the relaxations' steps, but every structure here ends on DFT's own forces (at most 0.06 eV/Å, or 0.08 in the other relaxed methods).", "definitions": "A cluster is heaped if an atom sits on top of others, or stands over 1.2 Å above one and clearly further from the slab, so an upright one counts. Any other is called flat, and can be tilted, puckered or even three-dimensional. Either may be a saddle. One under which a bond of the slab has parted counts apart, as reacted. Reactions, alloying and defects weren't searched for. But for their difference, the energies are of the lower of flat and heaped, and a positive binding is a gain.", "known_errors": "This method missed our own marks against measurements. In r²SCAN+rVV10, dimers' binding on metals had a median error of 47% (0.09 eV; always guessing the measured median gives 34%), too strong in 6 of 14, with the right sign in 10 of 11 changes over 0.1 eV. Lone atoms' binding, nearly all on metals, had a median error of 26% (0.53 eV; always guessing the measured median gives 15%), too strong in 21 of 26, with the right sign in 48 of 62 changes over 0.1 eV. Whether the flat cluster of six is the lower gave the observed wetting in 50 of 59 pairs, and wrongly said 'wets' in 9 and 'does not wet' in 0, while guessing that metals alone are wetted gets 50. No nitride, silica or passivated face was among these. A search of twice the effort from another seed, on 25 random pairs of this sort, ended over 0.1 eV lower for 8 of 129 structures and as much higher for 1 (by at most 1.2 eV, or 11% of that one's binding against free atoms). It found 6 forms that the first hadn't, and missed 3. With a denser mesh (and a metal one layer thicker) or a wider sheet, the binding per atom of 12 clusters of four against free atoms moved by at most 0.09 eV (2%). Heaped less flat moved by at most 0.11 eV (10% of its mean size), but for one case whose new search missed the lowest heap, by 2.0 eV.", "doubts": ["Some of these results are doubtful; see the notes after them."], "energies_eV": {"heaped less flat, for the whole cluster (positive if flat is lower)": {"r²SCAN+rVV10": 1.14, "rev-vdW-DF2": 1.26, "HSE06+D3(BJ)": 1.02}, "binding per atom, against lone adatoms": {"r²SCAN+rVV10": 1.2, "PBEsol": 1.5, "rev-vdW-DF2": 1.57, "HSE06+D3(BJ)": 1.1}, "binding of the last atom, against a lone adatom": {"r²SCAN+rVV10": 2.39, "PBEsol": 2.99, "rev-vdW-DF2": 3.14, "HSE06+D3(BJ)": 2.2}, "energy per atom over the bulk metal": {"r²SCAN+rVV10": 3.47, "PBEsol": 3.63, "rev-vdW-DF2": 3.38}, "binding per atom, against free atoms": {"r²SCAN+rVV10": 2.52, "PBEsol": 3.49, "rev-vdW-DF2": 3.38, "HSE06+D3(BJ)": 2.48}}, "agreement_on_the_sign": {"heaped less flat, for the whole cluster (positive if flat is lower)": "all 3 methods agree", "binding per atom, against lone adatoms": "all 4 methods agree"}, "changes_of_form": ["In PBEsol the heaped cluster became flat."], "structures_in_r²SCAN+rVV10": {"surface_cell_ang": [[11.87, 0.0], [-4.94, 11.03]], "flat": {"shape": "a line", "raised_atoms": 0, "distances_between_neighbours_ang": [2.01], "each_atom's_nearest_in_the_slab_ang": ["O 2.18", "O 2.12"], "heights_over_the_clean_slab's_highest_atom_but_H_ang": [0.98, 0.9], "largest_move_of_a_slab_atom_but_H_ang": 0.3, "bader_charge_e": 0.34, "atoms'_Hirshfeld_moments_muB": [1.0, -1.0], "moment_of_the_cell_muB": 0.0, "highest_filled_and_lowest_empty_level_on_the_mesh_from_the_vacuum_eV": [-4.19, -2.69], "binding_within_the_cluster_lifted_off_and_frozen_eV": 2.59, "binding_of_that_frozen_cluster_to_the_slab_eV": 2.45, "distance_to_its_periodic_image_ang": 10.2, "atoms_from_its_middle_ang": ["Mo 0.86 0.51 0.04", "Mo -0.86 -0.51 -0.04"], "nearest_slab_atoms_ang": ["O -1.49 -0.39 -2.06", "O 2.61 -0.43 -0.86", "H 3.45 -0.46 -0.38", "Hf -0.17 1.21 -2.75", "Hf -0.31 -2.27 -2.57", "O 0.93 -0.67 -2.94", "O 1.86 1.75 -2.77", "H 1.86 -2.44 -1.02"]}, "heaped": {"shape": "a line", "raised_atoms": 1, "distances_between_neighbours_ang": [2.0], "each_atom's_nearest_in_the_slab_ang": ["O 2.27", "O 3.70"], "heights_over_the_clean_slab's_highest_atom_but_H_ang": [0.87, 2.45], "largest_move_of_a_slab_atom_but_H_ang": 0.14, "bader_charge_e": 0.17, "atoms'_Hirshfeld_moments_muB": [-2.2, 2.6], "moment_of_the_cell_muB": 0.0, "highest_filled_and_lowest_empty_level_on_the_mesh_from_the_vacuum_eV": [-4.27, -2.59], "binding_within_the_cluster_lifted_off_and_frozen_eV": 2.59, "binding_of_that_frozen_cluster_to_the_slab_eV": 1.3, "distance_to_its_periodic_image_ang": 11.4, "atoms_from_its_middle_ang": ["Mo -0.33 -0.51 -0.79", "Mo 0.33 0.51 0.79"], "nearest_slab_atoms_ang": ["O 0.90 -2.24 -1.61", "O 0.08 0.08 -3.34", "H 1.73 -2.31 -1.14", "Hf -1.99 -0.48 -3.51", "O -0.83 -2.30 -3.62"]}}, "states_in_HSE06+D3(BJ)": {"flat": {"moment_of_the_cell_muB": 0.0, "highest_filled_and_lowest_empty_level_on_the_mesh_from_the_vacuum_eV": [-4.28, -2.45]}, "heaped": {"moment_of_the_cell_muB": 0.0, "highest_filled_and_lowest_empty_level_on_the_mesh_from_the_vacuum_eV": [-4.33, -2.4]}, "clean slab": {"band_edges_from_the_vacuum_on_a_2x2_mesh_through_Gamma_eV": [-7.74, -1.76]}, "D3's_part_of_heaped_less_flat_which_can_jump_with_coordination_eV": 0.22}, "lone_adatom": {"binding_against_the_free_atom_eV": {"r²SCAN+rVV10": 1.32, "PBEsol": 2.0, "rev-vdW-DF2": 1.81, "HSE06+D3(BJ)": 1.38}, "in_r²SCAN+rVV10": {"each_atom's_nearest_in_the_slab_ang": ["O 2.09, O 2.13, O 2.17"], "heights_over_the_clean_slab's_highest_atom_but_H_ang": [0.12], "largest_move_of_a_slab_atom_but_H_ang": 0.34, "bader_charge_e": 0.51, "atoms'_Hirshfeld_moments_muB": [1.8], "moment_of_the_cell_muB": 2.0, "highest_filled_and_lowest_empty_level_on_the_mesh_from_the_vacuum_eV": [-3.64, -2.29]}}, "free_atom's_unpaired_electrons": {"r²SCAN+rVV10": 6.0, "PBEsol": 6.0, "rev-vdW-DF2": 6.0, "HSE06+D3(BJ)": 6.0}, "bulk_metal_cohesive_energy_eV": {"r²SCAN+rVV10": 5.99, "PBEsol": 7.12, "rev-vdW-DF2": 6.76}, "clean_slab_in_r²SCAN+rVV10": {"band_edges_from_the_vacuum_on_a_2x2_mesh_through_Gamma_eV": [-7.01, -2.15]}, "notes_on_the_results": {"doubts": ["The lone adatom is only metastable. A separate search found one that stretches or opens a bond of the surface, and is more strongly bound by 2.32 eV in r²SCAN+rVV10 (64% of its binding), 1.04 eV in PBEsol (34% of its binding) and 1.16 eV in rev-vdW-DF2 (39% of its binding)."]}, "run_times": ["relaxations with a learned potential, and not DFT, 6 runs (127 to 128 atoms): 1 to 14 s each on one shared H100.", "search for a cluster's structures on the learned potential PET-MAD-S v1.6.0, 2 runs (127 to 128 atoms): 523 to 1,288 s each on 8 vCPUs (AMD EPYC, Intel Xeon).", "search for a cluster's structures on the learned potential PET-OMat-S v1.0.0, 2 runs (127 to 128 atoms): 474 to 1,405 s each on 8 vCPUs (AMD EPYC).", "r²SCAN+rVV10 points of a first look at a cluster, in the DFT code, 13 runs (127 to 128 atoms): 264 to 836 s each on 8 vCPUs (AMD EPYC, Intel Xeon).", "r²SCAN+rVV10 points of a first look at a cluster (first steps chosen on PET-MAD-S v1.6.0, corrected to them), in the DFT code, 3 runs (128 atoms): 627 to 946 s each on 16 vCPUs (Intel Xeon).", "r²SCAN+rVV10 points of a first look at a cluster (first steps chosen on PET-OMat-S v1.0.0, corrected to them), in the DFT code, 5 runs (127 to 128 atoms): 420 to 1,036 s each on 8 vCPUs (AMD EPYC, Intel Xeon).", "r²SCAN+rVV10 points of a first look at a cluster, in the DFT code, 2 runs (128 atoms): 370 to 385 s each on 16 vCPUs (AMD EPYC, Intel Xeon).", "r²SCAN+rVV10 points of a first look at a cluster (first steps chosen on PET-OMat-S v1.0.0, corrected to them), in the DFT code, 2 runs (128 atoms): 300 to 434 s each on 16 vCPUs (AMD EPYC, Intel Xeon).", "r²SCAN+rVV10 points of a first look at a cluster (first steps chosen on PET-MAD-S v1.6.0, corrected to them), in the DFT code, 4 runs (127 to 128 atoms): 405 to 1,446 s each on 8 vCPUs (AMD EPYC, Intel Xeon).", "r²SCAN+rVV10 points that relax a cluster, in the DFT code, 5 runs (128 atoms): 546 to 2,202 s each on 8 vCPUs (AMD EPYC).", "r²SCAN+rVV10 points that relax a cluster (first steps chosen on PET-MAD-S v1.6.0, corrected to them), in the DFT code, 5 runs (127 to 128 atoms): 413 to 840 s each on 8 vCPUs (AMD EPYC, Intel Xeon).", "r²SCAN+rVV10 points that relax a cluster (first steps chosen on PET-OMat-S v1.0.0, corrected to them), in the DFT code, 5 runs (127 to 128 atoms): 602 to 2,442 s each on 8 vCPUs (AMD EPYC, Intel Xeon).", "r²SCAN+rVV10 points that relax a cluster, with the search for lower states, in the DFT code, 4 runs (128 atoms): 896 to 2,416 s each on 16 vCPUs (AMD EPYC, Intel Xeon, Intel Xeon 6975P-C).", "PBEsol points that relax a cluster, with the search for lower states, in the DFT code, 3 runs (128 atoms): 1,475 to 6,150 s each on 16 vCPUs (AMD EPYC 9755, Intel Xeon).", "rev-vdW-DF2 points that relax a cluster, with the search for lower states, in the DFT code, 2 runs (128 atoms): 1,613 to 2,702 s each on 16 vCPUs (Intel Xeon).", "HSE06+D3(BJ) single point, with no result as it ran out of memory, 2 runs: 1,950 to 4,636 s each on 32 vCPUs (AMD EPYC, Intel Xeon).", "HSE06+D3(BJ) single point of a cluster on its slab, with the search for lower states, in the DFT code, 2 runs (128 atoms): 3,095 to 3,785 s each on 60 vCPUs (AMD EPYC).", "r²SCAN+rVV10 single points of a cluster lifted off its slab, with the search for lower states, in the DFT code, 2 runs (2 atoms): 40 to 59 s each on 8 vCPUs (AMD EPYC).", "r²SCAN+rVV10 relaxation of a clean slab (126 atoms): 1,119 s on 16 vCPUs (Intel Xeon).", "test of whether clusters break a slab's bonds, on the learned potential PET-MAD-S v1.6.0 (130 atoms): 720 s on 4 vCPUs (AMD EPYC).", "test of whether clusters break a slab's bonds, on the learned potential PET-OMat-S v1.0.0 (130 atoms): 567 s on 4 vCPUs (AMD EPYC).", "drawing of a cluster's random starts, 14 runs (127 to 132 atoms): 1 to 3 s each on 4 vCPUs (AMD EPYC, Intel Xeon).", "r²SCAN+rVV10 points that relax a cluster, with the search for lower states (first steps chosen on PET-MAD-S v1.6.0, corrected to them), in the DFT code (127 atoms): 638 s on 16 vCPUs (AMD EPYC).", "PBEsol relaxation of a clean slab, 2 runs (126 atoms): 166 to 484 s each on 16 vCPUs (Intel Xeon).", "PBEsol points that relax a cluster, with the search for lower states (first steps chosen on PET-MAD-S v1.6.0, corrected to them), in the DFT code (127 atoms): 628 s on 16 vCPUs (Intel Xeon).", "rev-vdW-DF2 relaxation of a clean slab, 2 runs (126 atoms): 266 to 363 s each on 16 vCPUs (Intel Xeon).", "rev-vdW-DF2 points that relax a cluster, with the search for lower states (first steps chosen on PET-MAD-S v1.6.0, corrected to them), in the DFT code (127 atoms): 479 s on 16 vCPUs (AMD EPYC).", "HSE06+D3(BJ) single point of a cluster on its slab, with the search for lower states, in the DFT code (127 atoms): 95 s on one H200.", "r²SCAN+rVV10 single point of a clean slab, with the search for lower states, in the DFT code (126 atoms): 700 s on 16 vCPUs (Intel Xeon).", "r²SCAN+rVV10 states of a free atom in the DFT code (1 atoms): 34 s on 8 vCPUs (AMD EPYC).", "r²SCAN+rVV10 relaxation of a bulk metal in the DFT code (1 atoms): 11 s on 8 vCPUs (AMD EPYC).", "r²SCAN+rVV10 single point of a clean slab, for its band edges, in the DFT code (126 atoms): 10 s on one H200.", "PBEsol single point of a clean slab, with the search for lower states, in the DFT code (126 atoms): 386 s on 16 vCPUs (Intel Xeon).", "PBEsol states of a free atom in the DFT code (1 atoms): 13 s on 8 vCPUs (AMD EPYC).", "PBEsol relaxation of a bulk metal in the DFT code (1 atoms): 8 s on 8 vCPUs (AMD EPYC).", "rev-vdW-DF2 single point of a clean slab, with the search for lower states, in the DFT code (126 atoms): 333 s on 16 vCPUs (Intel Xeon).", "rev-vdW-DF2 states of a free atom in the DFT code (1 atoms): 24 s on 8 vCPUs (AMD EPYC).", "rev-vdW-DF2 relaxation of a bulk metal in the DFT code (1 atoms): 8 s on 8 vCPUs (AMD EPYC).", "HSE06+D3(BJ) single point of a clean slab, with the search for lower states, in the DFT code (126 atoms): 95 s on one H200.", "HSE06+D3(BJ) states of a free atom in the DFT code (1 atoms): 25 s on 8 vCPUs (AMD EPYC).", "HSE06+D3(BJ) single point of a clean slab, for its band edges, in the DFT code (126 atoms): 20 s on one H200."]}